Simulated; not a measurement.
{"formula": "GaCmTeO6", "space_group": "P-31c", "property": "a calculation that gave no result", "of": {"calculation": "magnetocrystalline anisotropy", "settings": {"functional": "r2SCAN", "self-consistent": true}}, "method": {"name": "magnetocrystalline anisotropy, for the crystal as relaxed in r²SCAN", "program": "dft"}, "notes": ["The remaining notes are on the crystal's structure and ground state.", "Nearly all the compounds of Cm from which the hull is built are copies of like elements' compounds, so a missing competing phase is likelier than usual.", "The gap in r²SCAN is typically 20 to 30% too narrow, by our tests.", "With spin–orbit coupling a gap in r²SCAN is usually too narrow, so it needn't be nearer the real one than the gap without.", "r²SCAN can choose the wrong magnetic order, or give one to a crystal that really has none."], "structure": {"cell": {"a": 5.138, "c": 10.143}, "sites": [["Ga", "2c", "1/3", "2/3", 0.25], ["Cm", "2b", 0, 0, 0], ["Te", "2d", "2/3", "1/3", 0.25], ["O", "12i", 0.0082, 0.3731, 0.6433]], "relaxed_in": "r²SCAN", "starting_structure": "a guess, made by putting other elements into another crystal's structure, with its cell estimated from like compounds, by learned potentials and a fit to DFT's volumes"}, "ground_state": {"method": "r²SCAN", "program": "dft", "energy_above_hull_meV_per_atom": 0, "magnetic_order": "antiferromagnetic"}, "notes_on_the_results": {"notes": ["The anisotropy is not settled, since letting the spins cant changes it by more than their canting explains, as where the runs fill the orbitals in different ways. The finest k-mesh has 48 points, with a smearing of 0.05 eV."]}, "run_times": {"this_calculation": ["r²SCAN single point with force-theorem magnetic anisotropy, stopped by an error, 3 runs (18 atoms, 48 k-points, spin-polarised): 25 to 37 s each on 16 vCPUs (Intel Xeon), summing to 87 s.", "r²SCAN single point (18 atoms, 48 k-points, spin-polarised): 21 s on 4 vCPUs (Intel Xeon).", "pymatgen, Ewald sums of magnetic dipoles: 1 s on 4 vCPUs (AMD EPYC).", "r²SCAN+SOC single point, 4 runs (18 atoms, 48 k-points): 73 s to 5.5 min each on 16 vCPUs (Intel Xeon), summing to 12 min.", "Together these used 3.6 vCPU-hours."]}}